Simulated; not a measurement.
{"title": "Si dissolved in Ti₂AlC", "series": ["Guests in Ti₂AlC, between the sites", "Guests in Ti₂AlC, on the Al site", "Guests in Ti₂AlC, on the C site", "Guests in Ti₂AlC, on the Ti site", "Si in conducting carbides, between the sites", "Si in conducting carbides, on a metal's site", "Si in conducting carbides, on a non-metal's site"], "method": "Plane-wave PAW DFT in our DFT code, in a neutral periodic cell of the ideal crystal, of fixed size, at 0 K, with no zero-point energy or spin–orbit coupling. The learned potential PET-OMat-S 1.0 proposed starting structures, and gives none of the values. r²SCAN relaxed them with quicker settings: a 2×2×2 k-mesh, a smearing of 0.2 eV, coarser grids, larger cores for a host's late metals, and plane waves that fade out around 390 eV. r²SCAN's energies are single points at those structures, on a 6×6×5 mesh (interpolated from a coarser one) with that cutoff at 390 eV and a search for lower electronic and magnetic states, and are extrapolated from a smearing of 0.1 eV to none. PBEsol, RPBE and optB86b-vdW gave single points on the coarse mesh, with spin only where r²SCAN has moments and with those structures stretched to each one's own lattice, and take r²SCAN's correction for the mesh.", "definitions": "A solution energy is that of putting one guest atom in the crystal, and is positive where that costs energy. The guest comes from diamond-cubic Si. A removed host atom joins its own pure element (hexagonal close-packed Ti; face-centred cubic Al; diamond), so energies for different sites aren't for one equilibrium. A relaxation volume is by how much the defect would swell the crystal at a fixed shape (which the bulk modulus also assumes), from the cell's pressure. The strain energy is roughly what that swelling would take off the solution energy, and hasn't been taken off.", "known_errors": "These solution energies haven't been checked against measurements. In tests, a final mesh 1.6 times as dense moved 9 solution energies by 0.03 eV on average (0.9% of their size, and 0.06 eV at most). Cells of twice the size moved 15 solution energies by 0.05 eV on average (1.4% of their size, and 0.19 eV at most). VASP in our DFT code's place moved 9 solution energies by 0.01 eV on average (0.3% of their size, and 0.03 eV at most).", "host": {"name": "Ti₂AlC", "structure": "layered MAX phase", "space_group": "P6_3/mmc (194)", "r²SCAN lattice constants, Å": [3.055, 3.055, 13.717], "r²SCAN bulk modulus, GPa": 147, "supercell": "128 sites, at least 12.22 Å from their images", "formation energy, eV per atom": {"r²SCAN": -0.83, "PBEsol": -0.77, "RPBE": -0.74, "optB86b-vdW": -0.77}, "r²SCAN mean Bader charges, e": {"Ti": 1.45, "Al": -0.82, "C": -2.07}}, "sites": {"on the Ti site": {"solution energy, eV": {"against pure Ti": {"r²SCAN": 2.99, "PBEsol": 2.57, "RPBE": 2.78, "optB86b-vdW": 2.75}}, "agreement": "r²SCAN, PBEsol, RPBE and optB86b-vdW put it from 2.57 to 2.99 eV, a spread of 14% of r²SCAN's value.", "in r²SCAN": {"guest's nearest atoms' distances, Å": {"C": [1.98, 1.98, 1.98]}, "guest's Bader charge, e": 1.51, "guest's Bader volume, Å³": 11.1, "guest's moment, μB": 0.0, "relaxation volume, Å³": -5.1, "those distances in the perfect crystal, Å": {"C": [2.1, 2.1, 2.1]}, "guest's distance from the site, Å": 0.19, "largest move of a host atom, Å": 0.03, "strain energy of the fixed cell, eV": 0.01, "atoms around the guest (x y z from it, Å)": "C 1.50 -0.87 0.95; C 0.00 1.73 0.95; C -1.50 -0.87 0.95; Ti 1.53 0.88 2.12; Ti -1.53 0.88 2.12; Ti 0.00 -1.76 2.12; Al -1.51 0.87 -2.47; Al 1.52 0.87 -2.47; Al 0.00 -1.76 -2.47; Ti -3.04 0.01 -0.20; Ti 3.04 0.01 -0.20; Ti -1.52 2.63 -0.20; Ti 1.51 -2.63 -0.20; Ti -1.51 -2.63 -0.20; Ti 1.53 2.63 -0.20"}}, "on the Al site": {"solution energy, eV": {"against pure Al": {"r²SCAN": -0.25, "PBEsol": -0.5, "RPBE": -0.27, "optB86b-vdW": -0.38}}, "agreement": "r²SCAN, PBEsol, RPBE and optB86b-vdW put it from -0.50 to -0.25 eV, a spread of 100% of r²SCAN's value.", "in r²SCAN": {"guest's nearest atoms' distances, Å": {"Ti": [2.85, 2.85, 2.85, 2.85, 2.85, 2.85], "Al": [3.09, 3.09, 3.09, 3.09, 3.09, 3.1]}, "guest's Bader charge, e": -1.48, "guest's Bader volume, Å³": 25.7, "guest's moment, μB": 0.0, "relaxation volume, Å³": -4.1, "those distances in the perfect crystal, Å": {"Ti": [2.89, 2.89, 2.89, 2.89, 2.89, 2.89], "Al": [3.05, 3.05, 3.05, 3.05, 3.05, 3.05]}, "guest's distance from the site, Å": 0.0, "largest move of a host atom, Å": 0.05, "strain energy of the fixed cell, eV": 0.0, "atoms around the guest (x y z from it, Å)": "Ti -1.52 -0.88 2.24; Ti -1.52 -0.88 -2.24; Ti 0.00 1.76 2.24; Ti 1.52 -0.88 2.24; Ti 0.00 1.76 -2.24; Ti 1.52 -0.88 -2.24; Al -1.56 2.66 0.00; Al 1.57 2.66 0.00; Al -3.09 0.02 0.00; Al -1.53 -2.69 0.00; Al 1.53 -2.69 0.00; Al 3.10 0.02 0.00"}}, "on the C site": {"solution energy, eV": {"against pure C": {"r²SCAN": 3.82, "PBEsol": 3.48, "RPBE": 3.45, "optB86b-vdW": 3.54}}, "agreement": "r²SCAN, PBEsol, RPBE and optB86b-vdW put it from 3.45 to 3.82 eV, a spread of 10% of r²SCAN's value.", "in r²SCAN": {"guest's nearest atoms' distances, Å": {"Ti": [2.31, 2.31, 2.31, 2.32, 2.32, 2.32]}, "guest's Bader charge, e": -1.47, "guest's Bader volume, Å³": 18.9, "guest's moment, μB": 0.0, "relaxation volume, Å³": 14.9, "those distances in the perfect crystal, Å": {"Ti": [2.1, 2.1, 2.1, 2.1, 2.1, 2.1]}, "guest's distance from the site, Å": 0.0, "largest move of a host atom, Å": 0.21, "strain energy of the fixed cell, eV": 0.06, "atoms around the guest (x y z from it, Å)": "Ti 0.00 -1.95 -1.24; Ti -1.69 0.98 -1.24; Ti 0.00 1.95 1.24; Ti -1.69 -0.98 1.24; Ti 1.69 -0.98 1.24; Ti 1.69 0.98 -1.24; C -3.09 0.00 0.00; C -1.54 -2.67 0.00; C 3.09 0.00 0.00; C 1.54 2.68 0.00; C -1.54 2.68 0.00; C 1.55 -2.68 0.00"}}, "added, as an interstitial": {"solution energy, eV": {"r²SCAN": 0.15, "PBEsol": 0.0, "RPBE": 0.23, "optB86b-vdW": 0.08}, "agreement": "r²SCAN, PBEsol, RPBE and optB86b-vdW put it from 0.00 to 0.23 eV, a spread of 153% of r²SCAN's value.", "in r²SCAN": {"form": "The guest lies off the sites, 1.76 Å from the nearest.", "guest's nearest atoms' distances, Å": {"Al": [2.35, 2.35, 2.36], "Ti": [2.81, 2.82, 2.82, 2.82, 2.82, 2.82]}, "guest's Bader charge, e": -2.63, "guest's Bader volume, Å³": 27.1, "guest's moment, μB": 0.0, "relaxation volume, Å³": 7.4, "atoms around the guest (x y z from it, Å)": "Al -2.20 0.84 0.00; Al 1.83 1.48 0.00; Al 0.39 -2.33 0.00; Ti -1.51 -0.89 -2.20; Ti -0.01 1.75 -2.20; Ti -1.51 -0.89 2.20; Ti -0.01 1.76 2.20; Ti 1.53 -0.86 2.21; Ti 1.53 -0.87 -2.20; C 0.00 0.00 -3.39; C 0.00 0.00 3.39", "strain energy of the fixed cell, eV": 0.01}}}, "run_times": ["r²SCAN relaxation of the perfect supercell, in our DFT code (128 atoms): 74 s on 16 vCPUs (AMD EPYC).", "r²SCAN single points at the full cutoff, on the fine mesh with a search for lower electronic states, and on the coarse mesh, in our DFT code, 7 runs (128 to 129 atoms): 283 to 1,508 s each on 32 vCPUs (AMD EPYC, AMD EPYC 9755, Intel Xeon).", "single points in PBEsol, RPBE, optB86b-vdW, in our DFT code, 5 runs (128 to 129 atoms): 124 to 861 s each on 8 vCPUs (AMD EPYC).", "relaxations of a reference crystal or molecule in each functional, in our DFT code, 10 runs (1 to 8 atoms): 4 to 49 s each on 8 vCPUs (AMD EPYC, Intel Xeon).", "a search for single sites' forms with the learned potential PET-OMat-S 1.0, which only proposes structures, 3 runs (128 atoms): 48 to 52 s each on 4 vCPUs (AMD EPYC).", "r²SCAN relaxations of one site, in our DFT code, 3 runs (128 atoms): 58 to 82 s each on 8 vCPUs (AMD EPYC).", "a search for forms and paths with the learned potential PET-OMat-S 1.0, which only proposes structures (129 atoms): 917 s on 8 vCPUs (Intel Xeon).", "a stretch of the search for the lowest path, which is many r²SCAN relaxations and elastic bands, in our DFT code, 2 runs (129 atoms): 1,262 to 3,037 s each on 16 vCPUs (AMD EPYC).", "single points in HSE06, in our DFT code (129 atoms): 56 s on one H100."]}